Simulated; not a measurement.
{"formula": "Y4Ti3GeO14", "space_group": "R-3m", "property": "effective masses", "method": {"name": "r²SCAN without spin–orbit coupling or phonons, as the bare bands' conductivity masses, averaged over each edge's carriers at 300 K", "program": "The DFT code and BoltzTraP2 26.3.1", "known_error": "In our tests against HSE06 with spin–orbit coupling, r²SCAN's mean masses were 8% off for the electrons of 12 semiconductors and 13% off for the holes of nine, which were mostly too light."}, "notes": ["A carrier's mass is the harmonic mean over directions.", "The distance to the next band is the least at one k-point, among the states within 0.1 eV of the edge.", "A density-of-states mass gives the effective density of states at 300 K, and can lie under the conductivity mass where a band isn't parabolic.", "Coordinates of k are in the reciprocal axes of the conventional cell.", "The remaining notes are on the crystal's structure and ground state.", "In a wide-gap oxide of Ti, V, Nb, Ta, Mo or W, the gap in r²SCAN is typically 0 to 15% below the measured edge of absorption, by our tests."], "structure": {"cell": {"a": 7.116, "c": 17.373}, "sites": [["Y", "3a", 0, 0, 0], ["Y", "9d", 0.5, 0, 0.5], ["Ti", "9e", 0.5, 0, 0], ["Ge", "3b", 0, 0, 0.5], ["O", "6c", 0, 0, 0.1255], ["O", "18h", 0.132, 0.868, 0.4435], ["O", "18h", 0.1362, 0.8638, 0.6949]], "relaxed_in": "r²SCAN", "starting_structure": "a guess, made by putting other elements into another crystal's structure, and relaxing or resizing it with learned potentials"}, "values": {"electron_mass_mₑ": 2.2, "electron_masses_by_direction_mₑ": {"in the ab plane": 2.4, "along c": 1.9}, "electron_density_of_states_mass_mₑ": 1.9, "effective_density_of_conduction_states_at_300_K_per_cm3": 6.7e+19, "conduction_bottom_at": "Γ", "distance_to_the_next_conduction_band_eV": 0.03, "hole_mass_mₑ": 1.3, "hole_masses_by_direction_mₑ": {"in the ab plane": 1.1, "along c": 2.1}, "hole_density_of_states_mass_mₑ": 2.7, "effective_density_of_valence_states_at_300_K_per_cm3": 1.1e+20, "valence_top_at": "zone-boundary point k = (0, 0.5, 1)", "distance_to_the_next_valence_band_eV": 0.13}, "ground_state": {"method": "r²SCAN", "program": "dft", "energy_above_hull_meV_per_atom": 6, "magnetic_order": "none"}, "run_times": {"this_property": ["r²SCAN single point with band energies (22 atoms, 50 k-points, bands at 32 k-points): 19 s on 4 vCPUs (AMD EPYC).", "r²SCAN single point with band energies, 4 runs (22 atoms, 50 k-points): from 18 s (bands at 195 k-points) to 30 s (bands at 320 k-points) on 16 vCPUs (AMD EPYC), summing to 91 s.", "BoltzTraP2, band interpolation and Boltzmann transport (22 atoms, 11 bands, 376 irreducible k-points): 8 s on 4 vCPUs (AMD EPYC).", "Together these used 26 vCPU-minutes."]}}